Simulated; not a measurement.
{"series": "On fluorinated rutile SnO₂(110), with 9.3 F per nm², one Sn atom takes one CO after another", "what_changes": "their number", "about": "These values are gathered from the members' own records, and the series may have further members that aren't given here. A pair of members is compared in the methods that have both. The methods disagree on it if two put it in opposite orders, each by more than any stated margin, and it's otherwise too close to tell if one is within that margin. Signs are counted likewise. A percentage is null where the mean size is within the margin. Agreement between methods doesn't show that they're right.", "quantities": [{"quantity": "the energy of the whole removal from this site, in eV", "methods_and_checks": ["A model of a step in thermal atomic layer etching. Materials and reagents are varied systematically, so this pair needn't be a known or workable etch. Each value is the energy of its equation's right side less the left, so a large positive one is a very unfavourable step. What isn't in square brackets is a gas. Each gas is the one written molecule, though some would condense or form dimers, as those of Al and Ga do strongly. Plane-wave PAW DFT, with no zero-point terms. Learned potentials proposed the structures, r²SCAN+rVV10 converged them, and any other method is a single point on those. RPBE has no dispersion term, so can put a state that dispersion binds, as it does a large adsorbed molecule, far too high. This sort of step hasn't been checked against measurements on surfaces. With two or more ligands on the atom, one search alone can miss a far lower form. "], "members": [{"member": "1", "note": "[surface] + CO → [vacancy] + SnF₄(CO). Its own record lists a doubt.", "r²SCAN+rVV10": 5.6, "HSE06-D3(BJ)": 5.45, "rev-vdW-DF2": 4.43, "RPBE": 2.58, "ωB97M-V": 5.72}, {"member": "2", "note": "[surface] + 2 CO → [vacancy] + SnF₄(CO)₂. Its own record lists a doubt.", "r²SCAN+rVV10": 5.33, "HSE06-D3(BJ)": 5.25, "rev-vdW-DF2": 4.25, "RPBE": 2.58, "ωB97M-V": 5.52}], "agreement": {"margin": 0.03, "all methods but RPBE": {"on_each_member's_sign": {"agree": 2, "disagree": 0}, "on_each_pair's_order": {"agree": 1, "disagree": 0}}, "all methods": {"on_each_member's_sign": {"agree": 2, "disagree": 0}, "on_each_pair's_order": {"agree": 0, "disagree": 0, "too_close_to_tell": 1}}, "HSE06-D3(BJ) against r²SCAN+rVV10": {"on_each_member's_sign": {"agree": 2, "disagree": 0}, "on_each_pair's_order": {"agree": 1, "disagree": 0}, "mean_difference": -0.115, "mean_absolute_difference_as_percent_of_the_mean_size": 2.1, "mean_absolute_difference_in_changes_between_members_as_percent_of_their_mean_size": 25.9}, "rev-vdW-DF2 against r²SCAN+rVV10": {"on_each_member's_sign": {"agree": 2, "disagree": 0}, "on_each_pair's_order": {"agree": 1, "disagree": 0}, "mean_difference": -1.12, "mean_absolute_difference_as_percent_of_the_mean_size": 20.6, "mean_absolute_difference_in_changes_between_members_as_percent_of_their_mean_size": 33.3}, "ωB97M-V against r²SCAN+rVV10": {"on_each_member's_sign": {"agree": 2, "disagree": 0}, "on_each_pair's_order": {"agree": 1, "disagree": 0}, "mean_difference": 0.155, "mean_absolute_difference_as_percent_of_the_mean_size": 2.8, "mean_absolute_difference_in_changes_between_members_as_percent_of_their_mean_size": 25.9}, "RPBE against r²SCAN+rVV10": {"on_each_member's_sign": {"agree": 2, "disagree": 0}, "on_each_pair's_order": {"agree": 0, "disagree": 0, "too_close_to_tell": 1}, "mean_difference": -2.88, "mean_absolute_difference_as_percent_of_the_mean_size": 52.8, "mean_absolute_difference_in_changes_between_members_as_percent_of_their_mean_size": 100.0}}}]}